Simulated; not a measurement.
{"series": "Adsorption of the hydrides of C, N, O and F on Si₀.₅Ge₀.₅(100), with OH on each dimer's Si and H on its Ge, on alternate sides of the row, beyond DFT", "what_changes": "the element", "about": "These values are gathered from the members' own records, and the series may have further members that aren't given here. A pair of members is compared in the methods that have both. The methods disagree on it if two put it in opposite orders, each by more than any stated margin, and it's otherwise too close to tell if one is within that margin. Signs are counted likewise. A percentage is null where the mean size is within the margin. Agreement between methods doesn't show that they're right.", "quantities": [{"quantity": "adsorption energy, in eV", "methods_and_checks": ["Plane-wave PAW DFT, with one adsorbate in a periodic slab's cell. A learned potential proposed the poses, r²SCAN+rVV10 relaxed the best, and the other functionals took its lowest structure, which they relaxed again on metals and left as it was elsewhere, so another form may be lower in them. Each value is for the lowest structure found in which the adsorbate stays whole, counted from the clean slab and the free adsorbate, and is negative for binding. A member that reacted in every start, or in effect in its lowest structure, is missing. Reactions weren't searched for and no barrier was calculated, so a member with no remark on a lower product may be only metastable too. Members can also differ in their cell, as each one's coverage shows, and unlike surfaces in their slab's thickness and in how fully they're ended. The methods beyond DFT are single points on r²SCAN+rVV10's structures. The RPA takes the whole slab and PBEsol's orbitals, and rSE adds renormalised single excitations. A CCSD(T)-corrected value is RPA+rSE's on the slab, or failing that r²SCAN+rVV10's, plus CCSD(T)'s difference from it on a capped cluster."], "members": [{"member": "NH3", "note": "0.8 per nm²; hydrogen-bonded; in r²SCAN+rVV10 its class is unchecked against measurements; in RPA+rSE its class is unchecked against measurements", "RPA+rSE": -0.68, "RPA": -0.58, "r²SCAN+rVV10": -0.7, "rev-vdW-DF2": -0.69, "RPBE-D3": -0.64, "HSE06-D3": -0.7, "ωB97M-V": -0.63}, {"member": "H2O", "note": "0.8 per nm²; hydrogen-bonded; in r²SCAN+rVV10 its class is unchecked against measurements; in RPA+rSE its class is unchecked against measurements", "RPA+rSE": -0.67, "RPA": -0.54, "r²SCAN+rVV10": -0.68, "rev-vdW-DF2": -0.64, "RPBE-D3": -0.55, "HSE06-D3": -0.65, "ωB97M-V": -0.63}, {"member": "HF", "note": "0.8 per nm²; hydrogen-bonded; in r²SCAN+rVV10 its class is unchecked against measurements; in RPA+rSE its class is unchecked against measurements", "RPA+rSE": -0.68, "RPA": -0.56, "r²SCAN+rVV10": -0.72, "rev-vdW-DF2": -0.67, "RPBE-D3": -0.56, "HSE06-D3": -0.66, "ωB97M-V": -0.67}], "agreement": {"margin": 0.05, "all methods": {"on_each_member's_sign": {"agree": 3, "disagree": 0}, "on_each_pair's_order": {"agree": 0, "disagree": 0, "too_close_to_tell": 3}}, "RPA against RPA+rSE": {"on_each_member's_sign": {"agree": 3, "disagree": 0}, "on_each_pair's_order": {"agree": 0, "disagree": 0, "too_close_to_tell": 3}, "mean_difference": 0.117, "mean_absolute_difference_as_percent_of_the_mean_size": 17.2, "mean_absolute_difference_in_changes_between_members_as_percent_of_their_mean_size": null}, "r²SCAN+rVV10 against RPA+rSE": {"on_each_member's_sign": {"agree": 3, "disagree": 0}, "on_each_pair's_order": {"agree": 0, "disagree": 0, "too_close_to_tell": 3}, "mean_difference": -0.0233, "mean_absolute_difference_as_percent_of_the_mean_size": 3.4, "mean_absolute_difference_in_changes_between_members_as_percent_of_their_mean_size": null}, "rev-vdW-DF2 against RPA+rSE": {"on_each_member's_sign": {"agree": 3, "disagree": 0}, "on_each_pair's_order": {"agree": 0, "disagree": 0, "too_close_to_tell": 3}, "mean_difference": 0.01, "mean_absolute_difference_as_percent_of_the_mean_size": 2.5, "mean_absolute_difference_in_changes_between_members_as_percent_of_their_mean_size": null}, "RPBE-D3 against RPA+rSE": {"on_each_member's_sign": {"agree": 3, "disagree": 0}, "on_each_pair's_order": {"agree": 0, "disagree": 0, "too_close_to_tell": 3}, "mean_difference": 0.0933, "mean_absolute_difference_as_percent_of_the_mean_size": 13.8, "mean_absolute_difference_in_changes_between_members_as_percent_of_their_mean_size": null}, "HSE06-D3 against RPA+rSE": {"on_each_member's_sign": {"agree": 3, "disagree": 0}, "on_each_pair's_order": {"agree": 0, "disagree": 0, "too_close_to_tell": 3}, "mean_difference": 0.00667, "mean_absolute_difference_as_percent_of_the_mean_size": 3.0, "mean_absolute_difference_in_changes_between_members_as_percent_of_their_mean_size": null}, "ωB97M-V against RPA+rSE": {"on_each_member's_sign": {"agree": 3, "disagree": 0}, "on_each_pair's_order": {"agree": 0, "disagree": 0, "too_close_to_tell": 3}, "mean_difference": 0.0333, "mean_absolute_difference_as_percent_of_the_mean_size": 4.9, "mean_absolute_difference_in_changes_between_members_as_percent_of_their_mean_size": null}}}]}